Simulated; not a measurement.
{"material": "Fm-3m SrTe(100) on F-43m SiGe(110)", "family": "junctions of semiconductors and insulators", "design": {"substrate": "SiGe", "film": "SrTe", "fit": 1}, "method": "One abrupt interface between two stoichiometric slabs in vacuum, at 0 K, with the film strained to the substrate. Indices are on the axes of each space group's standard setting. Each crystal was relaxed beforehand in r²SCAN+rVV10 in VASP. The learned potential PET-MAD ranked its faces and endings, and with D3 chose the arrangement, and but for magnetic metals and some other magnets set the film's thinning and inner displacements and each slab's far face, which DFT holds as they are. r²SCAN+rVV10 in our DFT code (PAW, 480 eV, dipole correction) relaxed up to 6 Å on each side of the interface, and the same atoms of each slab alone, for up to three pairs of endings. The values are those of the pair with the highest work of separation less the cost of its two cuts, which is the potential's less what the bare slabs gain in DFT. Band edges are those of the unstrained bulk crystals in HSE06, plus any spin–orbit shift from r²SCAN in VASP, lined up by the atoms' potentials in each slab's middle, and followed to the interface along any field there.", "check_against_measurements": {"summary": "The valence offsets were compared with published measurements on 103 pairs, whatever face was measured, and the conduction offsets on 40, many of them derived from measured gaps. They were 0.91 and 0.93 eV off (root mean square). Half of the valence offsets were within 0.38 eV, but 19 missed by over 1 eV, and the worst by 3.9 eV. Sorted afterwards, those with a face that is said to be made neutral by a partly filled plane, or with a warning of a field, did no better than predicting no change, and those with a gap of over 6 eV were about 1.2 eV off. The work and the dipole are unchecked. About a fifth of the library was added after this comparison: most of its magnets, ordered alloys and semimetals, every crystal of over 24 atoms, and those with Pr, Nd or a noble gas.", "properties": {"valence offset": {"bar": "missed, with a mean error in a change of 0.92 eV, against a bar of 0.35 and 1.76 for predicting no change", "least_change_taken_as_resolved": "0.95 eV"}, "conduction offset": {"bar": "missed, with a mean error in a change of 0.70 eV, against a bar of 0.35 and 1.42 for predicting no change", "least_change_taken_as_resolved": "0.95 eV"}}}, "known_limit": "Our DFT code often warns that a k-mesh, which is shifted off Γ, lacks the crystal's symmetry. For 107 bulk crystals with that warning, the HSE06 gaps were within 0.1 eV of VASP's. Its effect on the slabs is untested.", "warnings": ["Nothing tests how far the two crystals would react in time, or whether this interface could be grown. Other faces, endings or oxygen contents can give very different values."], "caution": "Some of these results are doubtful; see the notes after them.", "substrate": {"formula": "SiGe", "space_group": "F-43m", "lattice_lengths_A": [5.53, 5.53, 5.53], "face": "(110)", "cells_in_the_ending": 1, "outer_planes_before_relaxing": "SiGe, SiGe at 2.0 Å", "on_the_relaxed_bare_face": "each element's outermost atom lies at a depth of 0.0 Å for Ge and 0.8 Å for Si", "hse06_gap_eV": 1.01, "r2scan_rvv10_gap_without_spin_orbit_coupling_eV": 0.72, "spin_orbit_coupling_included": true, "bare_ionisation_energy_eV": 5.11, "bare_electron_affinity_eV": 4.1}, "film": {"formula": "SrTe", "space_group": "Fm-3m", "lattice_lengths_A": [6.679, 6.679, 6.679], "face": "(100)", "cells_in_the_ending": 1, "outer_planes_before_relaxing": "SrTe, SrTe at 3.3 Å", "on_the_relaxed_bare_face": "each element's outermost atom lies at a depth of 0.0 Å for Te and 0.1 Å for Sr", "note": "The lattice lengths are the unstrained crystal's, and the bare levels the strained film's.", "hse06_gap_eV": 2.2, "r2scan_rvv10_gap_without_spin_orbit_coupling_eV": 2.1, "spin_orbit_coupling_included": true, "bare_ionisation_energy_eV": 4.57, "bare_electron_affinity_eV": 2.38}, "fit": "6 cells of SrTe(100) on 6 of SiGe(110), with [011] along [1-1-1], in 129.8 Å² and 228 atoms; the film is strained by +1.4% and −4.4% in the plane and +0.6% along its normal", "values": {"valence_offset_eV": -0.87, "conduction_offset_eV": 0.32, "work_of_separation_J_per_m2": 0.51, "shortest_distance_across_A": 2.67, "interface_dipole_eV": -1.4, "alignment": "straddling (type I), with the lower conduction edge in SiGe and the higher valence edge in SiGe"}, "standard_errors": {}, "definitions": {"valence_offset_eV": "The film's valence edge less the substrate's.", "conduction_offset_eV": "The film's conduction edge less the substrate's.", "work_of_separation_J_per_m2": "The energy to part the interface into two relaxed slabs, with the film still strained.", "shortest_distance_across_A": "The shortest distance between an atom of the substrate and one of the film.", "interface_dipole_eV": "How far joining raises the film's levels against the substrate's, from where a common vacuum level puts them."}, "search": ["the learned potential PET-MAD, with D3's dispersion, relaxed 32 placings, and has a work of separation of 0.54 J/m² for this one", "SiGe ends, before relaxing and in one cell of its face, in SiGe, SiGe at 2.0 Å", "SrTe ends, before relaxing and in one cell of its face, in SrTe, SrTe at 3.3 Å", "the far face of SiGe, away from the interface, is capped with hydrogen, which the count of atoms includes"], "other_endings": [], "bonding": "shortest distance across 2.67 Å (Te–Si, the film's atom first); contacts within 1.17 times their covalent radii and 0.7 Å of both atoms' shortest: Te–Si 0.8 per nm² at 2.67 Å, Te–Ge 0.8 per nm² at 2.75 Å, Sr–Si 2.3 per nm² at 3.12–3.52 Å, Sr–Ge 3.1 per nm² at 3.14–3.45 Å", "structure": {"cell_A": [[7.821, 5.53, 0.0], [-7.821, 11.061, 0.0], [0.0, 0.0, 56.0]], "symbols": "Ge Si Ge Si Ge Si Ge Si Ge Si Ge Si Ge Si Ge Si Ge Si Ge Si Ge Si Ge Si H H Ge Si Ge Si Ge Si Ge Si Ge Si Ge Si Ge Si Ge Si Ge Si Ge Si Ge Si Ge Si H H Ge Si Ge Si Ge Si Ge Si Ge Si Ge Si Ge Si Ge Si Ge Si Ge Si Ge Si Ge Si H H Ge Si Ge Si Ge Si Ge Si Ge Si Ge Si Ge Si Ge Si Ge Si Ge Si Ge Si Ge Si H H Ge Si Ge Si Ge Si Ge Si Ge Si Ge Si Ge Si Ge Si Ge Si Ge Si Ge Si Ge Si H H Ge Si Ge Si Ge Si Ge Si Ge Si Ge Si Ge Si Ge Si Ge Si Ge Si Ge Si Ge Si H H Sr Te Sr Te Sr Te Sr Te Sr Te Sr Te Sr Te Sr Te Sr Te Sr Te Sr Te Sr Te Sr Te Sr Te Sr Te Sr Te Sr Te Sr Te Sr Te Sr Te Sr Te Sr Te Sr Te Sr Te Sr Te Sr Te Sr Te Sr Te Sr Te Sr Te Sr Te Sr Te Sr Te Sr Te Sr Te Sr Te", "substrate_atoms": 156, "positions_from_the_learned_potential_A": [[-1.95, 8.28, 7.93], [0.01, 6.93, 7.92], [-3.9, 5.53, 9.85], [-1.95, 9.68, 9.85], [-1.95, 8.3, 11.81], [-3.91, 6.91, 11.81], [3.91, 11.06, 13.76], [-1.96, 9.68, 13.76], [-1.96, 8.3, 15.72], [-3.91, 6.91, 15.72], [-3.91, 11.06, 17.67], [-1.96, 9.68, 17.67], [-1.96, 8.3, 19.63], [-3.91, 6.91, 19.63], [3.91, 11.06, 21.58], [-1.96, 9.68, 21.58], [-1.96, 8.3, 23.54], [-3.91, 6.91, 23.54], [3.9, 11.05, 25.49], [-1.95, 9.69, 25.48], [-2.0, 8.32, 27.41], [-3.93, 6.88, 27.45], [-3.89, 5.78, 29.62], [-2.09, 9.51, 29.48], [-1.95, 9.17, 6.68], [0.01, 6.05, 6.71], [-1.95, 13.81, 7.93], [0.01, 12.46, 7.92], [-3.9, 11.06, 9.85], [5.87, 4.15, 9.85], [-1.95, 13.83, 11.81], [-3.91, 12.44, 11.81], [-3.91, 11.06, 13.76], [-1.96, 15.21, 13.76], [-1.96, 13.83, 15.72], [-3.91, 12.44, 15.72], [3.91, 5.53, 17.67], [-1.96, 15.21, 17.67], [-1.96, 13.83, 19.63], [-3.91, 12.44, 19.63], [-3.91, 11.06, 21.58], [-1.96, 15.21, 21.58], [-1.96, 13.83, 23.54], [-3.91, 12.44, 23.54], [-3.92, 11.07, 25.5], [-1.94, 15.21, 25.49], [-1.97, 13.88, 27.47], [-3.88, 12.42, 27.47], [-3.8, 11.25, 29.53], [-2.04, 15.04, 29.56], [-1.95, 14.7, 6.68], [0.01, 11.58, 6.71], [1.96, 2.75, 7.93], [-3.9, 12.46, 7.92], [-7.81, 11.06, 9.85], [1.96, 4.15, 9.85], [1.96, 2.77, 11.81], [0.0, 1.38, 11.81], [0.0, 0.0, 13.76], [1.96, 4.15, 13.76], [1.96, 2.77, 15.72], [0.0, 1.38, 15.72], [-0.0, 5.53, 17.67], [1.96, 4.15, 17.67], [1.96, 2.77, 19.63], [-0.0, 1.38, 19.63], [0.0, 0.0, 21.58], [1.96, 4.15, 21.58], [1.96, 2.77, 23.54], [-0.0, 1.38, 23.54], [0.01, 0.02, 25.54], [1.94, 4.14, 25.5], [1.99, 2.77, 27.48], [0.02, 1.4, 27.54], [-0.06, 16.45, 29.43], [2.0, 4.56, 29.05], [1.96, 3.64, 6.68], [-3.9, 11.58, 6.71], [1.96, 8.28, 7.93], [3.92, 6.93, 7.92], [0.01, 5.53, 9.85], [1.96, 9.68, 9.85], [1.96, 8.3, 11.81], [0.0, 6.91, 11.81], [-0.0, 5.53, 13.76], [1.96, 9.68, 13.76], [1.96, 8.3, 15.72], [-0.0, 6.91, 15.72], [-0.0, 11.06, 17.67], [1.96, 9.68, 17.67], [1.96, 8.3, 19.63], [0.0, 6.91, 19.63], [-0.0, 5.53, 21.58], [1.96, 9.68, 21.58], [1.96, 8.3, 23.54], [0.0, 6.91, 23.54], [-0.0, 5.54, 25.51], [1.94, 9.67, 25.5], [1.96, 8.23, 27.42], [-0.05, 6.91, 27.5], [-0.05, 5.7, 29.59], [2.04, 9.96, 29.05], [1.96, 9.17, 6.68], [3.92, 6.05, 6.71], [1.96, 13.81, 7.93], [-3.9, 6.93, 7.92], [0.01, 11.06, 9.85], [-5.86, 9.68, 9.85], [-5.86, 8.3, 11.81], [0.0, 12.44, 11.81], [-0.0, 11.06, 13.76], [-5.87, 9.68, 13.76], [1.96, 13.83, 15.72], [-0.0, 12.44, 15.72], [-0.0, 16.59, 17.67], [-5.87, 9.68, 17.67], [1.96, 13.83, 19.63], [-0.0, 12.44, 19.63], [-0.0, 11.06, 21.58], [-5.87, 9.68, 21.58], [1.96, 13.83, 23.54], [-0.0, 12.44, 23.54], [0.0, 11.09, 25.52], [-5.87, 9.66, 25.55], [1.96, 13.82, 27.55], [-0.03, 12.47, 27.51], [-0.11, 10.82, 29.24], [-5.71, 9.78, 29.47], [-5.86, 9.17, 6.68], [-3.9, 6.05, 6.71], [5.87, 8.28, 7.93], [0.01, 1.4, 7.92], [3.92, 5.53, 9.85], [-1.95, 4.15, 9.85], [-1.95, 2.77, 11.81], [3.91, 6.91, 11.81], [3.91, 5.53, 13.76], [-1.96, 4.15, 13.76], [5.87, 8.3, 15.72], [3.91, 6.91, 15.72], [3.91, 11.06, 17.67], [-1.96, 4.15, 17.67], [5.87, 8.3, 19.63], [3.91, 6.91, 19.63], [3.91, 5.53, 21.58], [-1.96, 4.15, 21.58], [5.87, 8.3, 23.54], [3.91, 6.91, 23.54], [3.91, 5.51, 25.48], [-1.95, 4.15, 25.49], [5.83, 8.24, 27.43], [3.89, 6.82, 27.48], [4.0, 5.69, 29.59], [-2.0, 4.46, 29.01], [-1.95, 3.64, 6.68], [0.01, 0.52, 6.71], [-2.73, 4.85, 49.18], [1.83, 10.84, 49.32], [1.83, 10.84, 45.96], [-2.73, 4.85, 45.92], [-2.73, 4.85, 42.6], [1.83, 10.84, 42.6], [1.83, 10.84, 39.24], [-2.73, 4.85, 39.24], [-2.73, 4.85, 35.95], [1.85, 10.89, 35.87], [1.9, 10.82, 32.39], [-2.69, 4.73, 32.77], [-0.12, 1.16, 49.18], [4.44, 7.16, 49.32], [4.44, 7.15, 45.96], [-0.12, 1.16, 45.92], [-0.13, 1.16, 42.6], [4.43, 7.15, 42.6], [4.43, 7.15, 39.24], [-0.13, 1.16, 39.24], [-0.14, 1.17, 35.93], [4.46, 7.14, 35.9], [4.37, 7.1, 32.47], [-0.11, 1.15, 31.84], [-5.34, 8.54, 49.18], [-0.77, 14.53, 49.32], [-0.77, 14.53, 45.96], [-5.34, 8.54, 45.92], [-5.34, 8.54, 42.6], [-0.78, 14.53, 42.6], [-0.78, 14.53, 39.24], [-5.34, 8.54, 39.24], [-5.33, 8.54, 35.94], [-0.74, 14.55, 35.86], [-0.98, 14.43, 32.47], [-5.5, 8.64, 31.85], [1.18, 7.62, 49.18], [-2.08, 8.08, 49.32], [-2.08, 8.08, 45.96], [1.18, 7.62, 45.92], [1.18, 7.61, 42.6], [-2.08, 8.07, 42.6], [-2.08, 8.07, 39.24], [1.18, 7.61, 39.24], [1.17, 7.64, 35.87], [-2.12, 8.08, 35.83], [-2.02, 7.94, 32.24], [1.21, 7.68, 32.62], [3.79, 3.93, 49.18], [0.53, 4.39, 49.32], [0.53, 4.39, 45.96], [3.79, 3.93, 45.92], [3.78, 3.93, 42.6], [0.52, 4.39, 42.6], [0.52, 4.39, 39.24], [3.78, 3.93, 39.24], [3.77, 3.92, 35.96], [0.52, 4.37, 35.92], [0.53, 4.5, 32.53], [3.67, 3.91, 32.8], [-1.43, 11.3, 49.18], [-4.68, 11.77, 49.32], [-4.68, 11.76, 45.96], [-1.43, 11.3, 45.92], [-1.43, 11.3, 42.6], [-4.69, 11.76, 42.6], [-4.69, 11.76, 39.24], [-1.43, 11.3, 39.24], [-1.41, 11.28, 35.88], [-4.72, 11.73, 35.88], [-4.56, 11.83, 32.51], [-1.33, 11.24, 32.66]], "relaxed_positions_A": [[-1.95, 8.28, 7.93], [0.01, 6.93, 7.92], [-3.9, 5.53, 9.85], [-1.95, 9.68, 9.85], [-1.95, 8.3, 11.81], [-3.91, 6.91, 11.81], [3.91, 11.06, 13.76], [-1.96, 9.68, 13.76], [-1.96, 8.3, 15.72], [-3.91, 6.91, 15.72], [-3.91, 11.06, 17.67], [-1.96, 9.68, 17.67], [-1.96, 8.3, 19.63], [-3.91, 6.91, 19.63], [3.91, 11.06, 21.58], [-1.96, 9.68, 21.58], [-1.96, 8.3, 23.54], [-3.91, 6.91, 23.54], [3.9, 11.06, 25.49], [-1.98, 9.69, 25.47], [-2.01, 8.34, 27.43], [-3.95, 6.9, 27.44], [-3.86, 5.81, 29.66], [-2.14, 9.45, 29.55], [-1.95, 9.17, 6.68], [0.01, 6.05, 6.71], [-1.95, 13.81, 7.93], [0.01, 12.46, 7.92], [-3.9, 11.06, 9.85], [5.87, 4.15, 9.85], [-1.95, 13.83, 11.81], [-3.91, 12.44, 11.81], [-3.91, 11.06, 13.76], [-1.96, 15.21, 13.76], [-1.96, 13.83, 15.72], [-3.91, 12.44, 15.72], [3.91, 5.53, 17.67], [-1.96, 15.21, 17.67], [-1.96, 13.83, 19.63], [-3.91, 12.44, 19.63], [-3.91, 11.06, 21.58], [-1.96, 15.21, 21.58], [-1.96, 13.83, 23.54], [-3.91, 12.44, 23.54], [-3.93, 11.07, 25.49], [-1.95, 15.2, 25.5], [-1.98, 13.85, 27.47], [-3.89, 12.42, 27.46], [-3.81, 11.19, 29.49], [-2.06, 15.1, 29.49], [-1.95, 14.7, 6.68], [0.01, 11.58, 6.71], [1.96, 2.75, 7.93], [-3.9, 12.46, 7.92], [-7.81, 11.06, 9.85], [1.96, 4.15, 9.85], [1.96, 2.77, 11.81], [0.0, 1.38, 11.81], [0.0, 0.0, 13.76], [1.96, 4.15, 13.76], [1.96, 2.77, 15.72], [0.0, 1.38, 15.72], [0.0, 5.53, 17.67], [1.96, 4.15, 17.67], [1.96, 2.77, 19.63], [0.0, 1.38, 19.63], [0.0, 0.0, 21.58], [1.96, 4.15, 21.58], [1.96, 2.77, 23.54], [0.0, 1.38, 23.54], [-0.0, 0.01, 25.53], [1.95, 4.15, 25.49], [1.99, 2.77, 27.48], [0.03, 1.39, 27.52], [-0.05, 16.44, 29.4], [2.0, 4.6, 28.99], [1.96, 3.64, 6.68], [-3.9, 11.58, 6.71], [1.96, 8.28, 7.93], [3.92, 6.93, 7.92], [0.01, 5.53, 9.85], [1.96, 9.68, 9.85], [1.96, 8.3, 11.81], [0.0, 6.91, 11.81], [0.0, 5.53, 13.76], [1.96, 9.68, 13.76], [1.96, 8.3, 15.72], [0.0, 6.91, 15.72], [0.0, 11.06, 17.67], [1.96, 9.68, 17.67], [1.96, 8.3, 19.63], [0.0, 6.91, 19.63], [0.0, 5.53, 21.58], [1.96, 9.68, 21.58], [1.96, 8.3, 23.54], [0.0, 6.91, 23.54], [0.0, 5.55, 25.52], [1.94, 9.69, 25.48], [1.96, 8.26, 27.43], [-0.05, 6.95, 27.47], [-0.05, 5.74, 29.56], [2.06, 10.04, 29.0], [1.96, 9.17, 6.68], [3.92, 6.05, 6.71], [1.96, 13.81, 7.93], [-3.9, 6.93, 7.92], [0.01, 11.06, 9.85], [-5.86, 9.68, 9.85], [-5.86, 8.3, 11.81], [0.0, 12.44, 11.81], [0.0, 11.06, 13.76], [-5.87, 9.68, 13.76], [1.96, 13.83, 15.72], [0.0, 12.44, 15.72], [0.0, 16.59, 17.67], [-5.87, 9.68, 17.67], [1.96, 13.83, 19.63], [0.0, 12.44, 19.63], [0.0, 11.06, 21.58], [-5.87, 9.68, 21.58], [1.96, 13.83, 23.54], [0.0, 12.44, 23.54], [-0.01, 11.06, 25.51], [-5.88, 9.67, 25.54], [1.92, 13.81, 27.54], [-0.04, 12.44, 27.51], [-0.17, 10.78, 29.29], [-5.73, 9.77, 29.46], [-5.86, 9.17, 6.68], [-3.9, 6.05, 6.71], [5.87, 8.28, 7.93], [0.01, 1.4, 7.92], [3.92, 5.53, 9.85], [-1.95, 4.15, 9.85], [-1.95, 2.77, 11.81], [3.91, 6.91, 11.81], [3.91, 5.53, 13.76], [-1.96, 4.15, 13.76], [5.87, 8.3, 15.72], [3.91, 6.91, 15.72], [3.91, 11.06, 17.67], [-1.96, 4.15, 17.67], [5.87, 8.3, 19.63], [3.91, 6.91, 19.63], [3.91, 5.53, 21.58], [-1.96, 4.15, 21.58], [5.87, 8.3, 23.54], [3.91, 6.91, 23.54], [3.9, 5.52, 25.48], [-1.95, 4.15, 25.51], [5.83, 8.21, 27.46], [3.89, 6.82, 27.48], [3.99, 5.7, 29.63], [-1.98, 4.48, 28.98], [-1.95, 3.64, 6.68], [0.01, 0.52, 6.71], [-2.69, 4.87, 49.13], [1.87, 10.86, 49.27], [1.87, 10.86, 45.91], [-2.69, 4.87, 45.87], [-2.7, 4.86, 42.55], [1.86, 10.86, 42.55], [1.86, 10.86, 39.19], [-2.7, 4.86, 39.19], [-2.7, 4.86, 35.9], [1.88, 10.9, 35.83], [1.96, 10.86, 32.42], [-2.63, 4.72, 32.69], [-0.09, 1.18, 49.13], [4.48, 7.17, 49.27], [4.48, 7.17, 45.91], [-0.09, 1.18, 45.87], [-0.09, 1.18, 42.55], [4.47, 7.17, 42.55], [4.47, 7.17, 39.19], [-0.09, 1.18, 39.19], [-0.1, 1.18, 35.87], [4.49, 7.15, 35.87], [4.41, 7.11, 32.48], [-0.08, 1.21, 31.8], [-5.3, 8.55, 49.13], [-0.74, 14.55, 49.27], [-0.74, 14.54, 45.91], [-5.3, 8.55, 45.87], [-5.31, 8.55, 42.55], [-0.74, 14.54, 42.55], [-0.74, 14.54, 39.19], [-5.31, 8.55, 39.19], [-5.31, 8.55, 35.88], [-0.72, 14.57, 35.8], [-0.92, 14.5, 32.42], [-5.46, 8.64, 31.86], [1.22, 7.63, 49.13], [-2.04, 8.09, 49.27], [-2.04, 8.09, 45.91], [1.22, 7.63, 45.87], [1.21, 7.63, 42.55], [-2.05, 8.09, 42.55], [-2.05, 8.09, 39.19], [1.21, 7.63, 39.19], [1.21, 7.65, 35.81], [-2.08, 8.1, 35.77], [-1.99, 7.95, 32.28], [1.26, 7.73, 32.54], [3.82, 3.95, 49.13], [0.56, 4.41, 49.27], [0.57, 4.41, 45.91], [3.82, 3.95, 45.87], [3.82, 3.94, 42.55], [0.56, 4.4, 42.55], [0.56, 4.4, 39.19], [3.82, 3.94, 39.19], [3.81, 3.93, 35.91], [0.55, 4.39, 35.86], [0.6, 4.53, 32.48], [3.73, 3.91, 32.74], [-1.39, 11.32, 49.13], [-4.65, 11.78, 49.27], [-4.65, 11.78, 45.91], [-1.39, 11.32, 45.87], [-1.4, 11.32, 42.55], [-4.66, 11.78, 42.55], [-4.66, 11.78, 39.19], [-1.4, 11.32, 39.19], [-1.38, 11.31, 35.81], [-4.68, 11.74, 35.82], [-4.55, 11.84, 32.47], [-1.27, 11.3, 32.52]], "largest_force_eV_per_A": 0.03}, "notes_on_the_results": {"warnings": ["Alone, the slab of SiGe has states deep in its gap, as a face that isn't fully reconstructed does. Its bare levels, the dipole and the work may therefore be far from a real surface's, and so may the line-up where the crystals hardly bond."]}, "run_times": ["structure search with the learned potential PET-MAD and D3 (228 atoms): 409 s on 16 vCPUs (AMD EPYC).", "r²SCAN+rVV10 potentials and edges of a bulk crystal in our DFT code, 2 runs (2 atoms): 3 to 7 s each on 16 vCPUs (AMD EPYC).", "HSE06 band edges of a bulk crystal in our DFT code, 2 runs (2 atoms): 4 to 7 s each on 16 vCPUs (AMD EPYC).", "r²SCAN+rVV10 relaxation of a slab in our DFT code, 3 runs (72 to 228 atoms): 52 to 1,037 s each on 16 vCPUs (AMD EPYC).", "r²SCAN+rVV10 single point of a slab in our DFT code, 3 runs (72 to 228 atoms): 54 to 294 s each on 16 vCPUs (AMD EPYC)."]}